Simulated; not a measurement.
{"formula": "Ta2Mn3Al", "space_group": "P6_3/mmc", "property": "plasma frequency and Fermi velocity", "method": {"name": "r²SCAN", "program": "The DFT code and BoltzTraP2 26.3.1", "known_error": "In our tests on 28 metals, its plasma frequencies missed the measured ones by 13% in the median and were mostly too high, most of all in the magnets Fe and FeSn, at 1.7 and 2.6 times the measured."}, "notes": ["BoltzTraP2 interpolated the bands from 207 irreducible k-points. The sums over the Fermi surface are at 300 K, without spin–orbit coupling, averaged over magnetic domains. The plasma frequency is Drude's, unscreened. All electrons are taken to have one mean free path λ, which isn't calculated. Correlations that make electrons heavier are left out.", "These are the figures of the magnetic order that is given, and can change much with that order.", "The remaining notes are on the crystal's structure and ground state.", "r²SCAN can give a metal moments that are too large, or that the real one lacks, and can choose the wrong order."], "caution": "The crystal's structure or ground state is in some doubt; see the notes after the results.", "structure": {"cell": {"a": 4.94, "c": 8.157}, "sites": [["Ta", "4f", "1/3", "2/3", 0.0657], ["Mn", "6h", 0.8277, 0.6554, 0.25], ["Al", "2a", 0, 0, 0]], "relaxed_in": "r²SCAN", "starting_structure": "a guess, made by putting other elements into another crystal's structure, and relaxing or resizing it with learned potentials"}, "values": {"plasma_frequency_eV": 1.87, "rms_fermi_velocity_1e5_m_per_s": 2.05, "resistivity_times_mean_free_path_1e-16_ohm_m2": 30.3, "lowest_plasma_frequency_eV": 1.6, "highest_plasma_frequency_eV": 1.99, "resistivity_times_mean_free_path_along_best_axis_1e-16_ohm_m2": 26.2, "resistivity_times_mean_free_path_along_worst_axis_1e-16_ohm_m2": 43.9}, "ground_state": {"method": "r²SCAN", "program": "dft", "energy_above_hull_meV_per_atom": 0, "magnetic_order": "antiferromagnetic"}, "notes_on_the_results": {"notes": ["The plasma frequency is 1.99 eV in the ab plane and 1.60 along c, with a root mean square of 1.87. On their own k-mesh, these sums have 0.46 states per eV and atom at the Fermi level.", "The resistivity times λ is 26.2 × 10⁻¹⁶ Ω m² in the ab plane and 43.9 along c, with a harmonic mean of 30.3.", "The remaining notes are on the crystal's structure and ground state.", "A non-collinear magnetic order, of which none was calculated, is likely to be lower.", "In its magnetic order, a distortion strains the crystal by up to 1.6% and shifts atoms by up to 0.04 Å, which is averaged out in the structure that is given."]}, "run_times": {"this_property": ["r²SCAN single point with band energies, 3 runs (12 atoms, 480 k-points, spin-polarised): from 33 s (bands at 93 k-points) to 61 s (bands at 320 k-points) on 16 vCPUs (AMD EPYC), summing to 2.4 min.", "BoltzTraP2, band interpolation and Boltzmann transport, 2 runs (12 atoms, 14 bands): 6 s (93 irreducible k-points) and 7 s (207 irreducible k-points) on 4 vCPUs (AMD EPYC).", "Together these used 39 vCPU-minutes."]}}